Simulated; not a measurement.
{"material": "R-3 MgTiO₃(0001) on P4₂/mnm MnO₂(101)", "family": "junctions of semiconductors and insulators", "design": {"substrate": "MnO2", "film": "MgTiO3", "fit": 1}, "method": "One abrupt interface between two stoichiometric slabs in vacuum, at 0 K, with the film strained to the substrate. Indices are on the axes of each space group's standard setting. Each crystal was relaxed beforehand in r²SCAN+rVV10 in VASP. The learned potential PET-MAD ranked its faces and endings, and with D3 chose the arrangement, and but for magnetic metals and some other magnets set the film's thinning and inner displacements and each slab's far face, which DFT holds as they are. r²SCAN+rVV10 in our DFT code (PAW, 480 eV, dipole correction) relaxed up to 6 Å on each side of the interface, and the same atoms of each slab alone, for up to three pairs of endings. The values are those of the pair with the highest work of separation less the cost of its two cuts, which is the potential's less what the bare slabs gain in DFT. Band edges are those of the unstrained bulk crystals in HSE06, plus any spin–orbit shift from r²SCAN in VASP, lined up by the atoms' potentials in each slab's middle, and followed to the interface along any field there.", "check_against_measurements": {"summary": "The valence offsets were compared with published measurements on 103 pairs, whatever face was measured, and the conduction offsets on 40, many of them derived from measured gaps. They were 0.91 and 0.93 eV off (root mean square). Half of the valence offsets were within 0.38 eV, but 19 missed by over 1 eV, and the worst by 3.9 eV. Sorted afterwards, those with a face that is said to be made neutral by a partly filled plane, or with a warning of a field, did no better than predicting no change, and those with a gap of over 6 eV were about 1.2 eV off. The work and the dipole are unchecked. About a fifth of the library was added after this comparison: most of its magnets, ordered alloys and semimetals, every crystal of over 24 atoms, and those with Pr, Nd or a noble gas.", "properties": {"valence offset": {"bar": "missed, with a mean error in a change of 0.92 eV, against a bar of 0.35 and 1.76 for predicting no change", "least_change_taken_as_resolved": "0.95 eV"}, "conduction offset": {"bar": "missed, with a mean error in a change of 0.70 eV, against a bar of 0.35 and 1.42 for predicting no change", "least_change_taken_as_resolved": "0.95 eV"}}}, "known_limit": "Our DFT code often warns that a k-mesh, which is shifted off Γ, lacks the crystal's symmetry. For 107 bulk crystals with that warning, the HSE06 gaps were within 0.1 eV of VASP's. Its effect on the slabs is untested.", "warnings": ["HSE06 can miss a magnet's gap by over 1 eV. It makes those of iron(III)'s and chromium(III)'s oxides too wide, and those of manganese(II)'s compounds too narrow.", "Nothing tests how far the two crystals would react in time, or whether this interface could be grown. Other faces, endings or oxygen contents can give very different values."], "substrate": {"formula": "MnO2", "space_group": "P4_2/mnm", "lattice_lengths_A": [4.381, 4.381, 2.862], "face": "(101)", "cells_in_the_ending": 1, "outer_planes_before_relaxing": "O₂, Mn₂ at 0.7 Å, O₂ at 1.5 Å, O₂ at 2.4 Å", "on_the_relaxed_bare_face": "each element's outermost atom lies at a depth of 0.0 Å for O and 0.8 Å for Mn", "space_group_note": "The group is that without the spins. The cell was relaxed in a magnetic order of lower symmetry.", "hse06_gap_eV": 1.77, "r2scan_rvv10_gap_without_spin_orbit_coupling_eV": 0.38, "spin_orbit_coupling_included": false, "bare_ionisation_energy_eV": 7.9, "bare_electron_affinity_eV": 6.12}, "film": {"formula": "MgTiO3", "space_group": "R-3", "lattice_lengths_A": [5.045, 5.045, 13.805], "face": "(0001)", "cells_in_the_ending": 1, "outer_planes_before_relaxing": "Mg, O₃ at 0.9 Å, Ti at 1.7 Å, Ti at 2.3 Å", "on_the_relaxed_bare_face": "each element's outermost atom lies at a depth of 0.0 Å for Mg, 0.2 Å for O and 1.0 Å for Ti", "note": "The lattice lengths are the unstrained crystal's, and the bare levels the strained film's.", "hse06_gap_eV": 5.27, "r2scan_rvv10_gap_without_spin_orbit_coupling_eV": 4.02, "spin_orbit_coupling_included": false, "bare_ionisation_energy_eV": 7.29, "bare_electron_affinity_eV": 2.03}, "fit": "2 cells of MgTiO₃(0001) on 2 of MnO₂(101), with [1-210] along [10-1], in 45.8 Å² and 188 atoms; the film is strained by +3.7% and +0.3% in the plane and −1.0% along its normal", "values": {"valence_offset_eV": 0.63, "conduction_offset_eV": 4.12, "work_of_separation_J_per_m2": 0.91, "shortest_distance_across_A": 2.03, "interface_dipole_eV": 0.03, "alignment": "staggered (type II), with the lower conduction edge in MnO₂ and the higher valence edge in MgTiO₃"}, "standard_errors": {}, "definitions": {"valence_offset_eV": "The film's valence edge less the substrate's.", "conduction_offset_eV": "The film's conduction edge less the substrate's.", "work_of_separation_J_per_m2": "The energy to part the interface into two relaxed slabs, with the film still strained.", "shortest_distance_across_A": "The shortest distance between an atom of the substrate and one of the film.", "interface_dipole_eV": "How far joining raises the film's levels against the substrate's, from where a common vacuum level puts them."}, "search": ["the learned potential PET-MAD, with D3's dispersion, relaxed 32 placings, and has a work of separation of 1.07 J/m² for this one", "MnO₂ ends, before relaxing and in one cell of its face, in O₂, Mn₂ at 0.7 Å, O₂ at 1.5 Å, O₂ at 2.4 Å", "MgTiO₃ ends, before relaxing and in one cell of its face, in Mg, O₃ at 0.9 Å, Ti at 1.7 Å, Ti at 2.3 Å", "the potential has no spin, and was given Ge in place of Mn"], "other_endings": [], "bonding": "shortest distance across 2.03 Å (Mg–O, the film's atom first); contacts within 1.17 times their covalent radii and 0.7 Å of both atoms' shortest: Mg–O 4.4 per nm² at 2.03 Å", "magnetism": ["bulk MnO₂ is antiferromagnetic, with 2.7 µB on Mn, which came lowest from 7 collinear starts in VASP's r²SCAN before it was relaxed, by 5 meV for each magnetic atom; longer and non-collinear orders weren't tried, and the real crystal's may differ", "in our DFT code's spheres, which differ from VASP's, its magnetic atoms nearest the interface have 2.2 to 2.3 µB on Mn, against 2.2 µB on Mn at the bare face; inside the slab they have 2.4 µB on Mn", "MnO₂'s cells are counted as magnetic ones, and its slab's moments needn't cancel", "with spins started as in the bulk, the joined cell has 0.0 µB, and its parts 0.0"], "moments_of_the_structures_atoms_bohr_magnetons": [-0.03, 0.03, 2.21, -2.21, -0.1, 0.1, -0.01, 0.01, 2.39, -2.39, -0.03, 0.03, -0.06, 0.06, 2.39, -2.39, -0.05, 0.05, -0.04, 0.04, 2.4, -2.4, -0.05, 0.05, -0.05, 0.05, 2.4, -2.4, -0.05, 0.05, -0.05, 0.05, 2.4, -2.4, -0.05, 0.05, -0.05, 0.05, 2.4, -2.4, -0.05, 0.05, -0.04, 0.04, 2.37, -2.36, -0.02, 0.02, -0.05, 0.05, 2.3, -2.26, -0.03, 0.03, -0.03, 0.03, 2.21, -2.21, -0.1, 0.1, -0.01, 0.01, 2.39, -2.39, -0.03, 0.03, -0.06, 0.06, 2.39, -2.39, -0.05, 0.05, -0.04, 0.04, 2.4, -2.4, -0.05, 0.05, -0.05, 0.05, 2.4, -2.4, -0.05, 0.05, -0.05, 0.05, 2.4, -2.4, -0.05, 0.05, -0.05, 0.05, 2.4, -2.4, -0.05, 0.05, -0.04, 0.04, 2.36, -2.37, -0.02, 0.02, -0.05, 0.05, 2.25, -2.29, -0.03, 0.03, -0.0, 0.0, -0.0, -0.0, -0.0, 0.0, 0.0, 0.0, 0.0, -0.0, -0.0, 0.0, 0.0, -0.0, -0.0, -0.0, -0.0, -0.0, 0.0, 0.0, 0.0, 0.0, 0.0, -0.0, 0.0, 0.0, 0.0, 0.0, -0.0, 0.0, -0.0, 0.0, 0.0, 0.0, -0.0, -0.0, 0.01, -0.01, -0.0, -0.0, -0.0, -0.0, -0.0, 0.0, 0.0, -0.0, 0.0, 0.0, -0.0, 0.0, -0.0, 0.0, 0.0, 0.0, -0.0, -0.0, 0.0, 0.0, 0.0, -0.0, -0.0, -0.0, -0.0, 0.0, -0.0, -0.0, -0.0, 0.0, 0.0, -0.0, 0.0, 0.0, -0.0, -0.0, -0.0, 0.0, -0.0, 0.0, 0.01, 0.0], "structure": {"cell_A": [[0.0, 5.233, 0.0], [-8.762, 0.0, 0.0], [0.0, 0.0, 53.76]], "symbols": "O O Mn Mn O O O O Mn Mn O O O O Mn Mn O O O O Mn Mn O O O O Mn Mn O O O O Mn Mn O O O O Mn Mn O O O O Mn Mn O O O O Mn Mn O O O O Mn Mn O O O O Mn Mn O O O O Mn Mn O O O O Mn Mn O O O O Mn Mn O O O O Mn Mn O O O O Mn Mn O O O O Mn Mn O O O O Mn Mn O O Mg O O O Ti Ti O O O Mg Mg O O O Ti Ti O O O Mg Mg O O O Ti Ti O O O Mg Mg O O O Ti Ti O O O Mg Mg O O O Ti Ti O O O Mg Mg O O O Ti Ti O O O Mg Mg O O O Ti Ti O O O Mg Mg O O O Ti Ti O O O Mg", "substrate_atoms": 108, "positions_from_the_learned_potential_A": [[-1.44, 0.72, 7.12], [-0.75, 3.34, 7.12], [-4.7, 1.87, 7.97], [-1.88, 4.49, 7.98], [-2.99, 3.19, 8.65], [-3.58, 0.57, 8.65], [-1.3, 4.58, 9.7], [-0.89, 1.97, 9.7], [-4.34, 0.49, 10.38], [-2.23, 3.1, 10.38], [-3.06, 1.61, 11.13], [-3.51, 4.23, 11.13], [-1.34, 3.03, 12.05], [-0.85, 0.42, 12.05], [-4.38, 4.16, 12.8], [-2.19, 1.54, 12.8], [-3.05, 0.04, 13.53], [-3.52, 2.66, 13.53], [-1.33, 1.48, 14.47], [-0.86, 4.1, 14.47], [-4.38, 2.6, 15.19], [-2.19, 5.21, 15.19], [-3.05, 3.71, 15.92], [-3.52, 1.1, 15.92], [-1.33, 5.15, 16.86], [-0.86, 2.53, 16.86], [-4.38, 1.03, 17.59], [-2.19, 3.65, 17.59], [-3.05, 2.15, 18.32], [-3.52, 4.76, 18.32], [-1.33, 3.58, 19.26], [-0.86, 0.96, 19.26], [-4.38, 4.7, 19.99], [-2.19, 2.08, 19.99], [-3.05, 0.58, 20.72], [-3.52, 3.2, 20.72], [-1.33, 2.02, 21.65], [-0.86, 4.63, 21.65], [-4.38, 3.13, 22.38], [-2.19, 0.52, 22.38], [-3.04, 4.26, 23.14], [-3.54, 1.64, 23.14], [-1.34, 0.46, 24.08], [-0.86, 3.07, 24.08], [-4.43, 1.57, 24.81], [-2.17, 4.19, 24.79], [-3.07, 2.7, 25.49], [-3.52, 0.08, 25.51], [-1.35, 4.09, 26.53], [-0.84, 1.48, 26.53], [-4.18, 5.21, 27.2], [-2.35, 2.54, 27.14], [-3.01, 1.14, 28.0], [-3.49, 3.74, 28.02], [-5.82, 0.72, 7.12], [-5.14, 3.34, 7.12], [-0.32, 1.87, 7.97], [-6.26, 4.49, 7.98], [-7.37, 3.19, 8.65], [-7.96, 0.57, 8.65], [-5.68, 4.58, 9.7], [-5.27, 1.97, 9.7], [-8.72, 0.49, 10.38], [-6.61, 3.1, 10.38], [-7.44, 1.61, 11.13], [-7.89, 4.23, 11.13], [-5.72, 3.03, 12.05], [-5.23, 0.42, 12.05], [-0.0, 4.16, 12.8], [-6.57, 1.54, 12.8], [-7.43, 0.04, 13.53], [-7.9, 2.66, 13.53], [-5.71, 1.48, 14.47], [-5.24, 4.1, 14.47], [-0.0, 2.6, 15.19], [-6.57, 5.21, 15.19], [-7.43, 3.71, 15.92], [-7.9, 1.1, 15.92], [-5.71, 5.15, 16.86], [-5.24, 2.53, 16.86], [-0.0, 1.03, 17.59], [-6.57, 3.65, 17.59], [-7.43, 2.15, 18.32], [-7.9, 4.76, 18.32], [-5.71, 3.58, 19.26], [-5.24, 0.96, 19.26], [-0.0, 4.7, 19.99], [-6.57, 2.08, 19.99], [-7.43, 0.58, 20.72], [-7.9, 3.2, 20.72], [-5.71, 2.02, 21.65], [-5.24, 4.63, 21.65], [-0.0, 3.13, 22.38], [-6.57, 0.52, 22.38], [-7.41, 4.26, 23.14], [-7.91, 1.64, 23.14], [-5.71, 0.46, 24.08], [-5.24, 3.07, 24.08], [-0.03, 1.58, 24.79], [-6.52, 4.19, 24.81], [-7.43, 2.7, 25.5], [-7.88, 0.08, 25.49], [-5.7, 4.11, 26.57], [-5.25, 1.49, 26.58], [-8.6, 5.15, 27.14], [-6.78, 2.59, 27.19], [-7.47, 1.12, 28.02], [-7.94, 3.75, 28.0], [-3.37, 3.35, 46.64], [-0.61, 1.72, 46.41], [-1.79, 4.39, 46.4], [-3.32, 1.46, 46.41], [-0.46, 3.39, 45.62], [-1.89, 0.79, 45.1], [-1.77, 2.52, 44.25], [-0.5, 5.04, 44.27], [-7.8, 2.67, 44.23], [-7.74, 0.8, 43.31], [-0.42, 3.4, 42.75], [-2.05, 4.3, 41.84], [-3.25, 1.83, 41.85], [-0.36, 1.48, 41.87], [-1.9, 0.79, 41.06], [-7.71, 0.8, 40.45], [-3.19, 5.14, 39.66], [-1.98, 2.37, 39.66], [-0.49, 0.1, 39.64], [-0.44, 3.42, 38.79], [-1.88, 0.78, 38.16], [-7.89, 4.3, 37.29], [-0.33, 1.83, 37.3], [-1.82, 4.1, 37.31], [-3.36, 3.4, 36.51], [-0.41, 3.42, 35.89], [-0.26, 5.14, 35.11], [-7.82, 2.37, 35.1], [-1.95, 2.72, 35.09], [-1.89, 0.8, 34.16], [-3.31, 3.4, 33.57], [-0.58, 1.7, 32.71], [-1.75, 4.43, 32.71], [-3.27, 1.52, 32.73], [-0.42, 3.4, 31.82], [-1.84, 0.8, 31.31], [-1.74, 2.49, 30.52], [-0.49, 5.07, 30.5], [-7.74, 2.67, 30.62], [-7.63, 0.82, 30.02], [-7.76, 0.74, 46.64], [-4.99, 4.33, 46.41], [-6.17, 1.78, 46.4], [-7.7, 4.07, 46.41], [-4.84, 0.77, 45.62], [-6.27, 3.41, 45.1], [-6.15, 5.13, 44.25], [-4.88, 2.42, 44.27], [-3.42, 0.06, 44.23], [-3.36, 3.41, 43.31], [-4.8, 0.78, 42.75], [-6.43, 1.68, 41.84], [-7.63, 4.45, 41.85], [-4.74, 4.1, 41.87], [-6.28, 3.4, 41.06], [-3.33, 3.42, 40.45], [-7.57, 2.52, 39.66], [-6.36, 4.99, 39.66], [-4.87, 2.72, 39.64], [-4.82, 0.8, 38.79], [-6.26, 3.4, 38.16], [-3.51, 1.68, 37.29], [-4.71, 4.45, 37.3], [-6.2, 1.48, 37.31], [-7.74, 0.79, 36.51], [-4.79, 0.8, 35.89], [-4.65, 2.52, 35.11], [-3.44, 4.99, 35.1], [-6.33, 0.1, 35.09], [-6.27, 3.41, 34.19], [-7.72, 0.78, 33.57], [-4.95, 4.3, 32.75], [-6.15, 1.78, 32.74], [-7.66, 4.13, 32.74], [-4.79, 0.77, 31.86], [-6.23, 3.4, 31.37], [-6.06, 5.06, 30.55], [-4.92, 2.38, 30.55], [-3.37, 0.05, 30.62], [-3.38, 3.43, 30.02]], "relaxed_positions_A": [[-1.44, 0.72, 7.12], [-0.75, 3.34, 7.12], [-4.7, 1.87, 7.97], [-1.88, 4.49, 7.98], [-2.99, 3.19, 8.65], [-3.58, 0.57, 8.65], [-1.3, 4.58, 9.7], [-0.89, 1.97, 9.7], [-4.34, 0.49, 10.38], [-2.23, 3.1, 10.38], [-3.06, 1.61, 11.13], [-3.51, 4.23, 11.13], [-1.34, 3.03, 12.05], [-0.85, 0.42, 12.05], [-4.38, 4.16, 12.8], [-2.19, 1.54, 12.8], [-3.05, 0.04, 13.53], [-3.52, 2.66, 13.53], [-1.33, 1.48, 14.47], [-0.86, 4.1, 14.47], [-4.38, 2.6, 15.19], [-2.19, 5.21, 15.19], [-3.05, 3.71, 15.92], [-3.52, 1.1, 15.92], [-1.33, 5.15, 16.86], [-0.86, 2.53, 16.86], [-4.38, 1.03, 17.59], [-2.19, 3.65, 17.59], [-3.05, 2.15, 18.32], [-3.52, 4.76, 18.32], [-1.33, 3.58, 19.26], [-0.86, 0.96, 19.26], [-4.38, 4.7, 19.99], [-2.19, 2.08, 19.99], [-3.05, 0.58, 20.72], [-3.52, 3.2, 20.72], [-1.33, 2.02, 21.65], [-0.86, 4.63, 21.65], [-4.38, 3.13, 22.38], [-2.19, 0.52, 22.38], [-3.04, 4.25, 23.12], [-3.53, 1.63, 23.13], [-1.34, 0.45, 24.06], [-0.86, 3.06, 24.06], [-4.42, 1.57, 24.8], [-2.15, 4.18, 24.79], [-3.05, 2.68, 25.5], [-3.53, 0.05, 25.49], [-1.33, 4.12, 26.46], [-0.86, 1.5, 26.45], [-4.24, 5.21, 27.14], [-2.3, 2.55, 27.12], [-3.07, 1.14, 27.84], [-3.47, 3.75, 27.91], [-5.82, 0.72, 7.12], [-5.14, 3.34, 7.12], [-0.32, 1.87, 7.97], [-6.26, 4.49, 7.98], [-7.37, 3.19, 8.65], [-7.96, 0.57, 8.65], [-5.68, 4.58, 9.7], [-5.27, 1.97, 9.7], [-8.72, 0.49, 10.38], [-6.61, 3.1, 10.38], [-7.44, 1.61, 11.13], [-7.89, 4.23, 11.13], [-5.72, 3.03, 12.05], [-5.23, 0.42, 12.05], [0.0, 4.16, 12.8], [-6.57, 1.54, 12.8], [-7.43, 0.04, 13.53], [-7.9, 2.66, 13.53], [-5.71, 1.48, 14.47], [-5.24, 4.1, 14.47], [0.0, 2.6, 15.19], [-6.57, 5.21, 15.19], [-7.43, 3.71, 15.92], [-7.9, 1.1, 15.92], [-5.71, 5.15, 16.86], [-5.24, 2.53, 16.86], [0.0, 1.03, 17.59], [-6.57, 3.65, 17.59], [-7.43, 2.15, 18.32], [-7.9, 4.76, 18.32], [-5.71, 3.58, 19.26], [-5.24, 0.96, 19.26], [0.0, 4.7, 19.99], [-6.57, 2.08, 19.99], [-7.43, 0.58, 20.72], [-7.9, 3.2, 20.72], [-5.71, 2.02, 21.65], [-5.24, 4.63, 21.65], [0.0, 3.13, 22.38], [-6.57, 0.52, 22.38], [-7.42, 4.25, 23.13], [-7.91, 1.63, 23.12], [-5.72, 0.45, 24.06], [-5.23, 3.07, 24.06], [-0.04, 1.56, 24.79], [-6.52, 4.18, 24.8], [-7.42, 2.67, 25.49], [-7.9, 0.06, 25.5], [-5.71, 4.1, 26.48], [-5.24, 1.48, 26.48], [-8.65, 5.16, 27.12], [-6.72, 2.59, 27.13], [-7.49, 1.13, 27.91], [-7.87, 3.76, 27.83], [-3.38, 3.38, 46.48], [-0.62, 1.74, 46.25], [-1.79, 4.42, 46.24], [-3.32, 1.48, 46.25], [-0.46, 3.41, 45.46], [-1.9, 0.82, 44.94], [-1.77, 2.54, 44.09], [-0.51, 5.06, 44.11], [-7.8, 2.7, 44.07], [-7.75, 0.82, 43.15], [-0.42, 3.42, 42.58], [-2.05, 4.32, 41.68], [-3.25, 1.86, 41.69], [-0.36, 1.51, 41.7], [-1.9, 0.81, 40.9], [-7.71, 0.83, 40.28], [-3.19, 5.16, 39.5], [-1.99, 2.4, 39.5], [-0.49, 0.13, 39.48], [-0.44, 3.45, 38.63], [-1.88, 0.81, 38.0], [-7.89, 4.32, 37.13], [-0.33, 1.86, 37.13], [-1.82, 4.13, 37.15], [-3.36, 3.43, 36.35], [-0.41, 3.44, 35.73], [-0.27, 5.16, 34.94], [-7.83, 2.4, 34.94], [-1.95, 2.74, 34.93], [-1.9, 0.83, 34.05], [-3.32, 3.43, 33.45], [-0.58, 1.73, 32.53], [-1.77, 4.45, 32.52], [-3.27, 1.55, 32.56], [-0.41, 3.43, 31.65], [-1.84, 0.83, 31.15], [-1.73, 2.51, 30.31], [-0.5, 5.09, 30.31], [-7.74, 2.72, 30.45], [-7.63, 0.86, 29.92], [-7.76, 0.76, 46.48], [-5.0, 4.36, 46.25], [-6.17, 1.8, 46.24], [-7.7, 4.1, 46.25], [-4.84, 0.8, 45.46], [-6.28, 3.43, 44.94], [-6.15, 5.16, 44.09], [-4.89, 2.45, 44.11], [-3.42, 0.08, 44.07], [-3.37, 3.44, 43.15], [-4.8, 0.81, 42.58], [-6.43, 1.71, 41.68], [-7.63, 4.47, 41.69], [-4.74, 4.13, 41.7], [-6.29, 3.43, 40.9], [-3.33, 3.44, 40.28], [-7.57, 2.55, 39.5], [-6.37, 5.01, 39.5], [-4.88, 2.74, 39.48], [-4.82, 0.83, 38.63], [-6.26, 3.43, 38.0], [-3.51, 1.71, 37.13], [-4.71, 4.47, 37.13], [-6.2, 1.51, 37.15], [-7.75, 0.81, 36.35], [-4.79, 0.83, 35.73], [-4.65, 2.55, 34.94], [-3.45, 5.01, 34.94], [-6.34, 0.13, 34.93], [-6.27, 3.45, 34.08], [-7.72, 0.81, 33.46], [-4.95, 4.32, 32.58], [-6.16, 1.81, 32.57], [-7.67, 4.16, 32.57], [-4.79, 0.8, 31.71], [-6.23, 3.43, 31.23], [-6.05, 5.09, 30.39], [-4.93, 2.41, 30.38], [-3.38, 0.09, 30.45], [-3.38, 3.46, 29.92]], "largest_force_eV_per_A": 0.055}, "run_times": ["structure search with the learned potential PET-MAD and D3 (188 atoms): 544 s on 16 vCPUs (AMD EPYC).", "r²SCAN+rVV10 potentials and edges of a bulk crystal in our DFT code, 2 runs (6 to 10 atoms): 5 to 7 s each on 16 vCPUs (AMD EPYC).", "HSE06 band edges of a bulk crystal in our DFT code, 2 runs (6 to 10 atoms): 7 to 12 s each on 16 vCPUs (AMD EPYC).", "r²SCAN+rVV10 relaxation of a slab in our DFT code, 5 runs (80 to 188 atoms): 78 to 4,314 s each on 16 vCPUs (AMD EPYC, Intel Xeon).", "r²SCAN+rVV10 single point of a slab in our DFT code (188 atoms): 485 s on 60 vCPUs (Intel Xeon).", "r²SCAN+rVV10 single point of a slab in our DFT code, 2 runs (80 to 108 atoms): 58 to 179 s each on 16 vCPUs (Intel Xeon)."]}